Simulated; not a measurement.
{"title": "Diffusion of Ta through TiSi, as an interstitial", "series": ["Guests in TiSi, between the sites", "Ta in silicides, between the sites"], "method": "Plane-wave PAW DFT in our DFT code, in a neutral periodic cell of the ideal crystal, of fixed size, at 0 K, with no zero-point energy or spin–orbit coupling. The learned potential PET-MAD-S 1.6 proposed starting structures, and gives none of the values. r²SCAN relaxed them with quicker settings: a 2×2×2 k-mesh, a smearing of 0.2 eV, coarser grids, larger cores for a host's late metals, and plane waves that fade out around 390 eV. r²SCAN's energies are single points at those structures, on a 6×6×5 mesh (interpolated from a coarser one) with that cutoff at 390 eV and a search for lower electronic and magnetic states, and are extrapolated from a smearing of 0.1 eV to none. PBEsol, RPBE and optB86b-vdW gave single points on the coarse mesh, with spin only where r²SCAN has moments and with those structures stretched to each one's own lattice, and take r²SCAN's correction for the mesh. Tantalum has 13 valence electrons.", "search": "The potential found 34 forms and tried 170 paths between them. r²SCAN then made 46 relaxations, screened the saddles that could matter by single points, and made 39 climbing-image elastic bands, from bent starts. No saddle's vibrations were calculated. The search lets the guest push out a host atom that stays near, but adds no other defect to the ideal crystal. This is diffusion through the perfect lattice, while in a real film grain boundaries are often much faster.", "definitions": "The migration barrier is the highest saddle of the lowest path found on which the guest can travel without end, over the defect's lowest form. The highest saddle over the guest's own element is the solution energy plus the barrier. The guest comes from body-centred cubic Ta. A relaxation volume is by how much the defect would swell the crystal at a fixed shape (which the bulk modulus also assumes), and directions are on the conventional cell's three axes.", "known_errors": "Interstitials' barriers in compounds haven't been checked against measurements. In tests, a final mesh 1.6 times as dense moved 9 barriers by 0.01 eV on average (0.4% of their size, and 0.03 eV at most), and 21 vacancies' formation energies by 0.03 eV on average (1.4% of their size, and 0.13 eV at most). Cells of twice the size moved 14 barriers by 0.09 eV on average (3.0% of their size, and 0.39 eV at most), and 12 vacancies' formation energies by 0.07 eV on average (2.3% of their size, and 0.29 eV at most). VASP in our DFT code's place moved 7 barriers by 0.01 eV on average (0.3% of their size, and 0.02 eV at most), and 4 vacancies' formation energies by 0.01 eV on average (0.3% of their size, and 0.02 eV at most). The search can miss a lower path or form. Of 53 routes that a test searched again, twice as hard and with other potentials, 4 ended with a saddle or a resting form over 0.1 eV lower, and 2 with one that much higher, by up to 23% of the barrier. ", "host": {"name": "TiSi", "structure": "FeB type", "space_group": "Pnma (62)", "r²SCAN lattice constants, Å": [6.507, 3.631, 4.99], "r²SCAN bulk modulus, GPa": 155, "supercell": "96 sites, at least 11.91 Å from their images", "formation energy, eV per atom": {"r²SCAN": -0.81, "PBEsol": -0.85, "RPBE": -0.74, "optB86b-vdW": -0.77}, "r²SCAN mean Bader charges, e": {"Ti": 1.26, "Si": -1.26}, "r²SCAN chemical potentials, in eV from the pure elements'": {"Ti-rich": {"Ti": 0.0, "Si": -1.61}, "Si-rich": {"Ti": -1.61, "Si": 0.0}}}, "values": {"migration barrier, eV": {"r²SCAN": 1.75, "PBEsol": 1.71, "RPBE": 1.71, "optB86b-vdW": 1.64}, "solution energy, eV": {"r²SCAN": 5.64, "PBEsol": 5.4, "RPBE": 5.24, "optB86b-vdW": 5.38}, "highest saddle over the guest's own element, eV": {"r²SCAN": 7.39, "PBEsol": 7.11, "RPBE": 6.95, "optB86b-vdW": 7.02}, "directions": "That barrier is for travel within the (1 0 0) plane or any equivalent.", "migration barrier in all three dimensions, eV": {"r²SCAN": 1.82, "PBEsol": 1.8, "RPBE": 1.77, "optB86b-vdW": 1.7}, "agreement": "r²SCAN, PBEsol, RPBE and optB86b-vdW put the migration barrier from 1.64 to 1.75 eV, a spread of 6% of r²SCAN's value."}, "rates": {"about": "Each is log₁₀ of a rate in s⁻¹, as ν exp(−E/kT) with that functional's energy. ν is 2.1 THz, the frequency in a sine-shaped well of the limiting hop's r²SCAN height, length and mass. That leaves out the entropy and the number of equivalent hops, which can add two or more decades, and an error of 0.1 eV is 0.75 decades at 400 °C.", "one interstitial's passages over the highest saddle": {"100 °C": {"r²SCAN": -11.3, "PBEsol": -10.7, "RPBE": -10.8, "optB86b-vdW": -9.8}, "400 °C": {"r²SCAN": -0.8, "PBEsol": -0.5, "RPBE": -0.5, "optB86b-vdW": 0.1}, "800 °C": {"r²SCAN": 4.1, "PBEsol": 4.3, "RPBE": 4.3, "optB86b-vdW": 4.6}}}, "the lowest form, in r²SCAN": {"form": "The guest is on a site of Ti, 0.31 Å from its centre. An atom of Ti (2.6 Å from the guest) stands on a site of Si. An atom of Si (4.1 Å from the guest) lies off the sites, 2.29 Å from an atom of Ti.", "guest's nearest atoms' distances, Å": {"Si": [2.49, 2.53, 2.54, 2.66, 2.76, 2.76], "Ti": [2.58, 2.92, 3.13, 3.18, 3.2]}, "guest's Bader charge, e": 0.58, "guest's Bader volume, Å³": 16.4, "guest's moment, μB": 0.04, "relaxation volume, Å³": 26.4, "atoms around the guest (x y z from it, Å)": "Si -1.39 1.64 1.25; Si -0.72 -0.25 -2.41; Si 1.93 1.65 0.10; Ti 1.45 -2.12 0.17; Si -1.18 -2.10 1.14; Si -0.80 -0.20 2.63; Si 2.45 -0.27 -1.24; Ti -2.15 1.55 -1.21; Ti 1.09 1.59 -2.46; Ti 1.08 1.57 2.55; Ti -2.10 -2.08 -1.21; Ti -3.10 -0.28 1.26; Ti 0.13 3.37 0.05; Ti 1.12 -2.09 -2.48"}, "the highest saddle, in r²SCAN": {"on a hop in which": "an atom of Ti moves 3.41 Å, the guest moves 2.48 Å and an atom of Ti moves 1.37 Å", "guest's nearest atoms' distances, Å": {"Ti": [2.14, 2.46, 2.6, 2.61], "Si": [2.43, 2.43, 2.47]}, "guest's Bader charge, e": -0.18, "guest's Bader volume, Å³": 16.4, "guest's moment, μB": 0.0, "relaxation volume, Å³": 28.0, "atoms around the guest (x y z from it, Å)": "Ti -0.20 1.79 1.15; Si 0.89 1.26 -1.88; Si -2.16 -0.66 0.91; Ti -1.26 -0.74 -1.99; Si 1.42 -0.58 1.93; Ti 2.43 -0.62 -0.66; Ti -0.15 -2.50 0.76; Si -2.44 1.19 -0.60; Si 0.76 -2.34 -1.67; Ti -1.01 -0.55 3.18"}, "path": {"about": "Energies here are r²SCAN's with the quicker settings, over form A, which is the lowest with the final ones. These hops can be repeated without end, and each round advances the guest by 2.5 Å along [0 0 1] on average.", "forms": {"A": {"energy, eV": 0.0, "form": "The guest is on a site of Ti, 0.31 Å from its centre. An atom of Ti (2.6 Å from the guest) stands on a site of Si. An atom of Si (4.1 Å from the guest) lies off the sites, 2.29 Å from an atom of Ti."}, "B": {"energy, eV": 0.11, "form": "The guest is on a site of Ti, 0.07 Å from its centre. Empty or shared site: Ti (3.2 Å from the guest). An atom of Ti (2.9 Å from the guest) lies off the sites, 1.92 Å from an atom of Ti. An atom of Ti (3.4 Å from the guest) lies off the sites, 1.92 Å from an atom of Ti."}, "C": {"energy, eV": 0.29, "form": "The guest is on a site of Ti, 0.18 Å from its centre. Empty or shared site: Ti (3.4 Å from the guest). An atom of Ti (2.5 Å from the guest) lies off the sites, 1.9 Å from an atom of Ti. An atom of Ti (4.2 Å from the guest) lies off the sites, 1.9 Å from an atom of Ti."}, "D": {"energy, eV": 1.45, "form": "The guest lies off the sites, 1.21 Å from the nearest. Empty or shared site: Ti (1.2 Å from the guest). An atom of Ti lies off the sites, 2.11 Å from the guest."}, "E": {"energy, eV": 1.36, "form": "The guest lies off the sites, 0.78 Å from the nearest. Empty or shared site: Ti (0.8 Å from the guest). An atom of Ti lies off the sites, 2.16 Å from the guest."}, "F": {"energy, eV": 0.09, "form": "The guest is on a site of Ti, 0.08 Å from its centre. Empty or shared site: Ti (3.2 Å from the guest). An atom of Ti (3.4 Å from the guest) lies off the sites, 1.92 Å from an atom of Ti. An atom of Ti (3.5 Å from the guest) lies off the sites, 1.92 Å from an atom of Ti."}, "G": {"energy, eV": 0.03, "form": "The guest is on a site of Ti, 0.05 Å from its centre. Empty or shared site: Ti (3.6 Å from the guest). An atom of Ti (3.3 Å from the guest) lies off the sites, 1.93 Å from an atom of Ti. An atom of Ti (4.2 Å from the guest) lies off the sites, 1.93 Å from an atom of Ti."}, "H": {"energy, eV": 0.05, "form": "The guest is on a site of Ti, 0.05 Å from its centre. Empty or shared site: Ti (3.2 Å from the guest). An atom of Ti (3.1 Å from the guest) lies off the sites, 1.93 Å from an atom of Ti. An atom of Ti (4.0 Å from the guest) lies off the sites, 1.93 Å from an atom of Ti."}, "I": {"energy, eV": 0.01, "form": "The guest is on a site of Ti, 0.03 Å from its centre. Empty or shared site: Ti (3.7 Å from the guest). An atom of Ti (3.1 Å from the guest) lies off the sites, 1.93 Å from an atom of Ti. An atom of Ti (4.2 Å from the guest) lies off the sites, 1.93 Å from an atom of Ti."}}, "hops": [{"from": "B", "to": "C", "in which": "an atom of Ti moves 1.21 Å", "top, eV": 0.68}, {"from": "C", "to": "D", "in which": "an atom of Ti moves 1.67 Å and the guest moves 1.07 Å", "top, eV": 1.45}, {"from": "D", "to": "E", "in which": "an atom of Ti moves 0.62 Å and the guest moves 0.53 Å", "top, eV": 1.45}, {"from": "E", "to": "F", "in which": "an atom of Ti moves 3.41 Å, the guest moves 2.48 Å and an atom of Ti moves 1.37 Å", "top, eV": 1.74}, {"from": "F", "to": "G", "in which": "an atom of Ti moves 1.66 Å and an atom of Ti moves 1.03 Å", "top, eV": 0.38}, {"from": "G", "to": "H", "in which": "an atom of Ti moves 2.42 Å, an atom of Ti moves 1.19 Å and an atom of Ti moves 1.09 Å", "top, eV": 0.64}, {"from": "H", "to": "I", "in which": "an atom of Ti moves 1.72 Å, an atom of Ti moves 1.09 Å and an atom of Ti moves 1.07 Å", "top, eV": 0.73}, {"from": "I", "to": "B", "in which": "an atom of Ti moves 1.68 Å and an atom of Ti moves 1.06 Å", "top, eV": 0.48}]}, "run_times": ["r²SCAN relaxation of the perfect supercell, in our DFT code (96 atoms): 67 s on 16 vCPUs (AMD EPYC).", "r²SCAN single points at the full cutoff, on the fine mesh with a search for lower electronic states, and on the coarse mesh, in our DFT code, 7 runs (96 to 97 atoms): 22 to 47 s each on one H100.", "single points in PBEsol, RPBE, optB86b-vdW, in our DFT code, 2 runs (96 to 97 atoms): 13 to 46 s each on one H100.", "relaxations of a reference crystal or molecule in each functional, in our DFT code, 8 runs (1 to 8 atoms): 5 to 53 s each on 8 vCPUs (AMD EPYC).", "a search for forms and paths with the learned potential PET-MAD-S 1.6, which only proposes structures, 2 runs (97 atoms): 2,307 to 2,767 s each on 8 vCPUs (AMD EPYC, Intel Xeon).", "a stretch of the search for the lowest path, which is many r²SCAN relaxations and elastic bands, in our DFT code (97 atoms): 1,198 s on one H100."]}